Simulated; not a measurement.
{"reaction": "Ir(CH3)3F3 + Al(CH3)3 → Ir(CH3)4F2 + Al(CH3)2F", "what": "Exchange of ligands in the gas: F on Ir changes places with CH3 on the Al of Al(CH3)3.", "about": "One reaction of two uncharged molecules in the gas. The first is a precursor for atomic layer or chemical vapour deposition, a fragment of one or the product of its earlier exchanges, and the other a co-reactant, etchant, by-product or radical that it may meet. Such reactions run where doses overlap, and are only analogues of those on a surface. The reaction was listed by rule, so the same pair may react faster in another way, and its molecules may never have been made. Each is taken as a monomer, though some, such as BH3 and many of Al's, dimerise. Formulas show which atoms are joined, and no multiple bonds.", "method": {"program": "PySCF 2.15.1, in Gaussian basis sets with density fitting. Elements beyond Kr have scalar-relativistic core potentials, and lighter ones no relativity.", "search": "The learned potential OrbMol-v2 searched each molecule's shapes, conformers and spins. It sought the path from random guesses with the bonds half made, and by drawing the free molecules together, and followed each saddle down on both sides. Isomers of one complex are taken to interconvert freely.", "structures": "The lowest few forms of each molecule and the lowest path's saddles were relaxed in ωB97X-D3(BJ), in def2-TZVP with def2-SVP on C and H. So were that path's intermediates, and the reactants' complex and the deepest one where the potential binds them by over 34 kJ/mol, in one whole spin. That functional also gave the harmonic vibrations (by finite differences), the dipoles, the Mayer bond orders and the Hirshfeld charges, whose free atoms are spherical, spin-restricted Hartree–Fock ones.", "energies": "Single points on those structures in def2-TZVPD, with no counterpoise correction. ωB97M-V is the main method, and each molecule has the spin that is lowest in it. Open shells are unrestricted, and so is a singlet saddle, pair's complex or molecule with a partly filled d shell, where ωB97X-D3(BJ) finds that lower. Those states were tested for stability only in that functional, from which the others start. The d⁰ molecules of Cr, Ru and Os were tested too, unless a doubt says otherwise, but are taken as open shells only where all four functionals prefer that by 8 kJ/mol or more, since exact exchange favours it. Other singlet molecules are restricted and untested. r²SCAN has no exact exchange, and usually puts barriers too low. Spin–orbit coupling is left out, but for the levels of free O, OH and halogen atoms, which are from separate first-order PBE0 runs in our DFT code.", "thermal_terms": "Ideal gases at 1 bar, of rigid rotors with unscaled harmonic vibrations, each in one conformer. The entropy of modes under about 100 cm⁻¹ is damped by Grimme's formula. All the methods share these terms.", "rates": "Transition-state theory from the free reactants over each saddle, with Eckart's tunnelling. That is in series with their meeting, as hard spheres 5 Å across, and with the products' parting, by detailed balance with such a meeting (or for a single product, with its falling apart at kT/h). They're forward rates, in the limit of high pressure, with any complex in a steady state. An error of 10 kJ/mol changes one eightfold at 300 °C. The shared entropies' error can be tenfold too, and isn't in the spread."}, "known_errors": ["Against measurements on small molecules, ωB97M-V missed three of our five marks. Its reaction enthalpies are off by 7 kJ/mol on average (8%) in 27 cases with no transition metal, which passed, and by 20 (24%) in 14 with one, which missed. Its 16 rates of abstraction are off threefold on average, which passed. Its 12 other rates are off twentyfold, and their changes between like cases by 106%, which missed. The worst are its only two of transition metals: Ti(NMe2)4 with NH3 is ten million times too slow, for no known reason, and Fe(CO)4 with H2, which changes spin, 20,000 times too fast. Its 20 activation energies are off by 7 kJ/mol (42%), which missed. In that order CCSD(T), which lacks that Ti case, is off by 6%, 16%, elevenfold, eightfold and 21%. Four more cases have no calculated rate. Nearly all the rates are of silanes and germanes, and none is of Mo, W, Ru, Rh or Ir, nor of an exchange between centres, a silylation, an addition to an oxo or a transfer of O.", "In 47 random cases with a rate, most of them small, a separate search from other random starts gave one over ten times higher in 1 (2%), by 300,000 times, and over ten times lower in 2.", "DFT refines only the potential's lowest saddle for a stage, unless that fails. "], "molecules": {"Ir(CH3)3F3": {"spin": "doublet", "reacting_bonds": ["Ir–F 1.91 Å, order 0.80"], "charges_e": ["Ir +0.53"], "dipole_D": 3.97, "symmetry_number": 1}, "Al(CH3)3": {"spin": "singlet", "reacting_bonds": ["Al–C 1.96 Å, order 1.05"], "dipole_D": 0.01, "symmetry_number": 6}, "Ir(CH3)4F2": {"search": "This form is from a further search, which started from a like molecule's form. It's 4 kJ/mol under the first search's in ωB97M-V, from which the path was sought.", "spin": "doublet", "reacting_bonds": ["Ir–C 2.08 Å, order 0.88"], "charges_e": ["Ir +0.50"], "dipole_D": 4.4, "symmetry_number": 2}, "Al(CH3)2F": {"spin": "singlet", "reacting_bonds": ["Al–F 1.67 Å, order 1.06"], "charges_e": ["Al +0.65"], "dipole_D": 1.97, "symmetry_number": 2}}, "reaction_enthalpy_at_298_K_kJ_mol": {"ωB97M-V": -159.6, "PW6B95-D3(BJ)": -155.6, "PBE0-D3(BJ)": -151.3, "r²SCAN-D4": -144.0, "range": "15.6 kJ/mol, 10% of their mean size", "signs": "agree"}, "of_which_zero_point_kJ_mol": 10.1, "reaction_entropy_at_298_K_J_mol_K": -15.5, "ωB97M-V_reaction_free_energy_at_1_bar_kJ_mol": {"100 °C": -154.2, "200 °C": -153.1, "300 °C": -152.0, "400 °C": -150.9}, "paths": [{"whole_spin": "doublet", "tries": 64, "path": "The lowest found. A lower one may exist.", "stages": [{"saddle_between": "the reactants' complex and an intermediate with both the old and the new bonds, by descents in DFT", "imaginary_mode_cm-1": "66i", "enthalpy_over_the_free_reactants_at_298_K_kJ_mol": {"ωB97M-V": -75.8, "PW6B95-D3(BJ)": -77.4, "PBE0-D3(BJ)": -67.8, "r²SCAN-D4": -79.3, "range": "11.5 kJ/mol, 15% of their mean size", "signs": "agree"}, "of_which_zero_point_kJ_mol": 8.4, "entropy_at_298_K_J_mol_K": -206.1, "parting": ["Ir–F 1.99 Å, order 0.43", "Al–C 2.00 Å, order 0.93"], "forming": ["Ir–C 3.22 Å, order 0.11", "Al–F 1.90 Å, order 0.44"], "charge_on_the_first_reactants_atoms_e": 0.28, "spin_on_them": 1.0, "structure_Å": "Ir 0.00 0.00 0.00; C -0.17 -1.86 -0.86; H -0.63 -1.79 -1.85; H 0.84 -2.29 -0.88; H -0.83 -2.36 -0.15; C 0.86 0.29 -1.92; H 0.07 0.31 -2.68; H 1.51 -0.58 -2.06; H 1.48 1.19 -1.98; C -0.33 1.95 -0.63; H 0.59 2.53 -0.71; H -0.96 2.01 -1.53; H -0.91 2.23 0.26; F -1.86 -0.02 -0.29; F 1.94 -0.07 0.40; F -0.11 -0.89 1.68; Al 2.63 1.42 1.36; C 3.40 2.52 -0.10; H 2.68 3.05 -0.74; H 4.05 3.29 0.33; H 4.04 1.91 -0.76; C 0.96 2.14 2.20; H 0.04 1.55 2.29; H 0.68 3.14 1.81; H 1.27 2.29 3.26; C 3.89 0.57 2.60; H 4.70 0.03 2.07; H 4.37 1.31 3.25; H 3.39 -0.16 3.26"}], "lowest_complexes_found": [{"what": "the products' complex", "enthalpy_over_the_free_reactants_at_298_K_kJ_mol": {"ωB97M-V": -317.2, "PW6B95-D3(BJ)": -307.1, "PBE0-D3(BJ)": -295.1, "r²SCAN-D4": -296.7, "range": "22.1 kJ/mol, 7% of their mean size", "signs": "agree"}, "entropy_at_298_K_J_mol_K": -204.7, "parting": ["Ir–F 2.19 Å, order 0.21", "Al–C 3.72 Å, order 0.00"], "forming": ["Ir–C 2.09 Å, order 0.95", "Al–F 1.79 Å, order 0.66"], "other_bonds_between_the_two": ["F–Al 1.81 Å, order 0.61"], "charge_on_the_first_reactants_atoms_e": -0.03, "spin_on_them": 0.96}, {"what": "an intermediate that of the reacting bonds has only the old Al–C and the new Al–F, off the path that was found", "enthalpy_over_the_free_reactants_at_298_K_kJ_mol": {"ωB97M-V": -189.1, "PW6B95-D3(BJ)": -196.0, "PBE0-D3(BJ)": -187.1, "r²SCAN-D4": -180.7, "range": "15.3 kJ/mol, 8% of their mean size", "signs": "agree"}, "entropy_at_298_K_J_mol_K": -141.2, "parting": ["Ir–F 3.41 Å, order 0.03", "Al–C 2.36 Å, order 0.45"], "forming": ["Ir–C 4.69 Å, order 0.00", "Al–F 1.69 Å, order 0.92"], "charge_on_the_first_reactants_atoms_e": -0.27, "spin_on_them": 0.01}]}], "rates": {"°C": [100, 200, 300, 400], "log10_rate_constant_cm3_per_molecule_and_s": {"ωB97M-V": [-9.5, -9.5, -10.0, -10.7], "PW6B95-D3(BJ)": [-9.5, -9.5, -9.9, -10.5], "PBE0-D3(BJ)": [-9.5, -9.8, -10.5, -11.3], "r²SCAN-D4": [-9.5, -9.5, -9.8, -10.4], "range": [0.0, 0.3, 0.7, 0.9]}, "ωB97M-V_log10_chance_per_collision": [0.0, 0.0, -0.5, -1.3], "ωB97M-V_limited_at_300_°C_by": "a saddle", "ωB97M-V_tunnelling_factor_at_the_highest_saddle": [1.0, 1.0, 1.0, 1.0]}, "doubts": ["An open 5d shell has strong spin–orbit coupling, which is left out, and can move these energies by tens of kJ/mol.", "Some of these results are doubtful; see the notes after them."], "notes_on_the_results": {"doubts": ["In DFT the doublet path stops at an intermediate, and the rest of the way wasn't followed, so a higher saddle may have been missed.", "Its highest saddle lies below the free reactants in electronic energy, where transition-state theory overstates the rate.", "At 100 °C and 1 bar a complex's free energy in ωB97M-V is 86 kJ/mol under both the free reactants' and the products'. So once collisions have cooled it the pair can be held there, and the products may come far more slowly than this rate, which counts only free reactants."]}, "run_times": ["search over shapes, conformers and spins, with the learned potential OrbMol-v2, 4 runs (10 to 19 atoms): 19 to 93 s each on 4 vCPUs (AMD EPYC).", "ωB97X-D3(BJ) relaxations and vibrations, and single points in four functionals, in PySCF, 2 runs (16 to 19 atoms): 2,582 to 3,630 s each on 8 vCPUs (AMD EPYC).", "ωB97X-D3(BJ) relaxations and vibrations, and single points in four functionals, in PySCF, 2 runs (10 to 13 atoms): 127 to 320 s each on 4 vCPUs (AMD EPYC).", "search for a reaction's path, with the learned potential OrbMol-v2 (29 atoms): 727 s on 16 vCPUs (Intel Xeon).", "ωB97X-D3(BJ) single points along a path, and a saddle search from its top, in PySCF (29 atoms): 17,678 s on 16 vCPUs (AMD EPYC).", "ωB97X-D3(BJ) relaxation of a complex, its vibrations, and single points in four functionals, in PySCF, 2 runs (29 atoms): 9,246 to 11,261 s each on 16 vCPUs (AMD EPYC, Intel Xeon).", "ωB97X-D3(BJ) relaxations and vibrations, and single points in four functionals, in PySCF (19 atoms): 1,678 s on 16 vCPUs (AMD EPYC)."]}